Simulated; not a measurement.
{"reaction": "MoOF4 + HI → MoOF3I + HF", "what": "Protolysis in the gas: the I of HI takes the place of F on Mo, and that leaves with its H.", "about": "One reaction of two uncharged molecules in the gas. The first is a precursor for atomic layer or chemical vapour deposition, a fragment of one or the product of its earlier exchanges, and the other a co-reactant, etchant, by-product or radical that it may meet. Such reactions run where doses overlap, and are only analogues of those on a surface. The reaction was listed by rule, so the same pair may react faster in another way, and its molecules may never have been made. Each is taken as a monomer, though some, such as BH3 and many of Al's, dimerise. Formulas show which atoms are joined, and no multiple bonds.", "method": {"program": "PySCF 2.15.1, in Gaussian basis sets with density fitting. Elements beyond Kr have scalar-relativistic core potentials, and lighter ones no relativity.", "search": "The learned potential OrbMol-v2 searched each molecule's shapes, conformers and spins. It sought the path from random guesses with the bonds half made, and by drawing the free molecules together, and followed each saddle down on both sides. Isomers of one complex are taken to interconvert freely.", "structures": "The lowest few forms of each molecule and the lowest path's saddles were relaxed in ωB97X-D3(BJ), in def2-TZVP with def2-SVP on C and H. So were that path's intermediates, and the reactants' complex and the deepest one where the potential binds them by over 34 kJ/mol, in one whole spin. That functional also gave the harmonic vibrations (by finite differences), the dipoles, the Mayer bond orders and the Hirshfeld charges, whose free atoms are spherical, spin-restricted Hartree–Fock ones.", "energies": "Single points on those structures in def2-TZVPD, with no counterpoise correction. ωB97M-V is the main method, and each molecule has the spin that is lowest in it. Open shells are unrestricted, and so is a singlet saddle, pair's complex or molecule with a partly filled d shell, where ωB97X-D3(BJ) finds that lower. Those states were tested for stability only in that functional, from which the others start. The d⁰ molecules of Cr, Ru and Os were tested too, unless a doubt says otherwise, but are taken as open shells only where all four functionals prefer that by 8 kJ/mol or more, since exact exchange favours it. Other singlet molecules are restricted and untested. r²SCAN has no exact exchange, and usually puts barriers too low. Spin–orbit coupling is left out, but for the levels of free O, OH and halogen atoms, which are from separate first-order PBE0 runs in our DFT code.", "CCSD(T)": "On restricted Hartree–Fock orbitals with a frozen core, in def2-TZVPP, plus MP2's change on going to def2-QZVPP. It isn't extrapolated to a complete basis. Transition metals' outer s and p shells, and the d shells of Ga to Br and In to I, are correlated in these valence bases with no counterpoise correction, which overbinds their saddles and complexes (by up to 26 kJ/mol, or 39%, in a few tests in MP2).", "thermal_terms": "Ideal gases at 1 bar, of rigid rotors with unscaled harmonic vibrations, each in one conformer. The entropy of modes under about 100 cm⁻¹ is damped by Grimme's formula. All the methods share these terms.", "rates": "Transition-state theory from the free reactants over each saddle, with Eckart's tunnelling. That is in series with their meeting, as hard spheres 5 Å across, and with the products' parting, by detailed balance with such a meeting (or for a single product, with its falling apart at kT/h). They're forward rates, in the limit of high pressure, with any complex in a steady state. An error of 10 kJ/mol changes one eightfold at 300 °C. The shared entropies' error can be tenfold too, and isn't in the spread."}, "known_errors": ["Against measurements on small molecules, ωB97M-V missed three of our five marks. Its reaction enthalpies are off by 7 kJ/mol on average (8%) in 27 cases with no transition metal, which passed, and by 20 (24%) in 14 with one, which missed. Its 16 rates of abstraction are off threefold on average, which passed. Its 12 other rates are off twentyfold, and their changes between like cases by 106%, which missed. The worst are its only two of transition metals: Ti(NMe2)4 with NH3 is ten million times too slow, for no known reason, and Fe(CO)4 with H2, which changes spin, 20,000 times too fast. Its 20 activation energies are off by 7 kJ/mol (42%), which missed. In that order CCSD(T), which lacks that Ti case, is off by 6%, 16%, elevenfold, eightfold and 21%. Four more cases have no calculated rate. Nearly all the rates are of silanes and germanes, and none is of Mo, W, Ru, Rh or Ir, nor of an exchange between centres, a silylation, an addition to an oxo or a transfer of O.", "In 47 random cases with a rate, most of them small, a separate search from other random starts gave one over ten times higher in 1 (2%), by 300,000 times, and over ten times lower in 2.", "DFT refines only the potential's lowest saddle for a stage, unless that fails. "], "molecules": {"MoOF4": {"spin": "singlet", "reacting_bonds": ["Mo–F 1.84 Å, order 0.90"], "charges_e": ["Mo +1.13"], "dipole_D": 0.24, "symmetry_number": 4}, "HI": {"spin": "singlet", "reacting_bonds": ["H–I 1.61 Å, order 0.99"], "dipole_D": 0.51, "symmetry_number": 1}, "MoOF3I": {"spin": "singlet", "reacting_bonds": ["Mo–I 2.60 Å, order 1.21"], "charges_e": ["Mo +0.98"], "dipole_D": 1.1, "symmetry_number": 1}, "HF": {"spin": "singlet", "reacting_bonds": ["H–F 0.93 Å, order 0.97"], "dipole_D": 1.9, "symmetry_number": 1}}, "reaction_enthalpy_at_298_K_kJ_mol": {"ωB97M-V": 31.4, "PW6B95-D3(BJ)": 16.6, "PBE0-D3(BJ)": 16.1, "r²SCAN-D4": 28.3, "CCSD(T)": 15.3, "range": "16.1 kJ/mol, 75% of their mean size", "signs": "agree"}, "of_which_zero_point_kJ_mol": 5.5, "reaction_entropy_at_298_K_J_mol_K": 9.7, "ωB97M-V_reaction_free_energy_at_1_bar_kJ_mol": {"100 °C": 27.9, "200 °C": 26.9, "300 °C": 26.0, "400 °C": 25.0}, "paths": [{"whole_spin": "singlet", "tries": 192, "path": "The lowest found. A lower one may exist.", "stages": [{"saddle_between": "the reactants' complex and the products' complex, by descents in DFT", "imaginary_mode_cm-1": "725i", "enthalpy_over_the_free_reactants_at_298_K_kJ_mol": {"ωB97M-V": 58.1, "PW6B95-D3(BJ)": 55.5, "PBE0-D3(BJ)": 49.0, "r²SCAN-D4": 45.4, "CCSD(T)": 50.5, "range": "12.7 kJ/mol, 25% of their mean size", "signs": "agree"}, "of_which_zero_point_kJ_mol": 0.5, "entropy_at_298_K_J_mol_K": -141.6, "parting": ["Mo–F 2.07 Å, order 0.48", "H–I 1.86 Å, order 0.53"], "forming": ["Mo–I 3.00 Å, order 0.62", "H–F 1.19 Å, order 0.39"], "charge_on_the_first_reactants_atoms_e": 0.04, "structure_Å": "Mo 0.00 0.00 0.00; F -0.44 1.55 0.81; F 0.25 -1.52 -1.37; F 1.47 0.72 -0.81; F -1.69 -0.68 0.17; O 0.75 -0.87 1.16; I -1.15 0.70 -2.68; H -0.30 -0.88 -2.22"}], "lowest_complexes_found": [{"what": "the products' complex", "enthalpy_over_the_free_reactants_at_298_K_kJ_mol": {"ωB97M-V": -0.1, "PW6B95-D3(BJ)": -9.3, "PBE0-D3(BJ)": -8.3, "r²SCAN-D4": -2.2, "range": "9.2 kJ/mol, of values near zero", "signs": "too near zero to tell"}, "entropy_at_298_K_J_mol_K": -117.7, "parting": ["Mo–F 2.53 Å, order 0.19", "H–I 2.72 Å, order 0.05"], "forming": ["Mo–I 2.66 Å, order 1.09", "H–F 0.94 Å, order 0.91"], "charge_on_the_first_reactants_atoms_e": -0.07}]}], "rates": {"°C": [100, 200, 300, 400], "log10_rate_constant_cm3_per_molecule_and_s": {"ωB97M-V": [-21.8, -20.0, -18.7, -17.8], "PW6B95-D3(BJ)": [-21.4, -19.7, -18.5, -17.6], "PBE0-D3(BJ)": [-20.5, -19.0, -17.9, -17.1], "r²SCAN-D4": [-20.0, -18.6, -17.6, -16.8], "CCSD(T)": [-20.7, -19.1, -18.0, -17.2], "range": [1.8, 1.4, 1.1, 1.0]}, "ωB97M-V_log10_chance_per_collision": [-12.2, -10.4, -9.2, -8.4], "ωB97M-V_limited_at_300_°C_by": "a saddle", "ωB97M-V_tunnelling_factor_at_the_highest_saddle": [1.4, 1.2, 1.2, 1.1]}, "doubts": ["Some of these results are doubtful; see the notes after them."], "notes_on_the_results": {"doubts": ["On the potential the singlet saddle's descent towards the products stops in a strained form, about 25 kJ/mol over them. The way between the two wasn't sought, so the barrier may be higher."]}, "run_times": ["search over shapes, conformers and spins, with the learned potential OrbMol-v2, 4 runs (2 to 6 atoms): 7 to 22 s each on 4 vCPUs (AMD EPYC, Intel Xeon).", "ωB97X-D3(BJ) relaxations and vibrations, and single points in four functionals, in PySCF, 2 runs (6 atoms): 175 to 306 s each on 8 vCPUs (AMD EPYC).", "ωB97X-D3(BJ) relaxations and vibrations, and single points in four functionals, in PySCF, 2 runs (2 atoms): 10 to 11 s each on 4 vCPUs (AMD EPYC).", "search for a reaction's path, with the learned potential OrbMol-v2, 2 runs (8 atoms): 157 to 174 s each on 16 vCPUs (AMD EPYC, Intel Xeon).", "ωB97X-D3(BJ) saddle search and vibrations, and single points in four functionals, in PySCF (8 atoms): 1,609 s on 8 vCPUs (AMD EPYC).", "ωB97X-D3(BJ) relaxation of a complex, its vibrations, and single points in four functionals, in PySCF (8 atoms): 713 s on 8 vCPUs (AMD EPYC).", "CCSD(T) in a triple-zeta basis, and MP2 in that and a quadruple-zeta one, in PySCF, 2 runs (6 to 8 atoms): 723 to 1,782 s each on 16 vCPUs (AMD EPYC).", "CCSD(T) in a triple-zeta basis, and MP2 in that and a quadruple-zeta one, in PySCF (6 atoms): 485 s on 8 vCPUs (AMD EPYC).", "CCSD(T) in a triple-zeta basis, and MP2 in that and a quadruple-zeta one, in PySCF, 2 runs (2 atoms): 4 to 5 s each on 4 vCPUs (AMD EPYC)."]}